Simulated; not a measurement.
{"formula": "SrAgP3O9", "space_group": "P-1", "property": "band gap", "method": {"name": "HSE06, without phonons or spin–orbit coupling, but for the values that name the coupling", "program": "dft"}, "notes": ["Coordinates of k are in the reciprocal axes of the conventional cell."], "structure": {"cell": {"a": 6.804, "b": 7.193, "c": 7.871, "alpha": 83.58, "beta": 81.33, "gamma": 83.99}, "sites": [["Ag", "2i", 0.0184, 0.1031, 0.1543], ["Sr", "2i", 0.4957, 0.7674, 0.8592], ["P", "2i", 0.1078, 0.6128, 0.2259], ["P", "2i", 0.3072, 0.8277, 0.4425], ["P", "2i", 0.3311, 0.2884, 0.7747], ["O", "2i", 0.1263, 0.3531, 0.7058], ["O", "2i", 0.1634, 0.7543, 0.076], ["O", "2i", 0.1611, 0.41, 0.2086], ["O", "2i", 0.1915, 0.6635, 0.3938], ["O", "2i", 0.2652, 0.8333, 0.6329], ["O", "2i", 0.2771, 0.0025, 0.325], ["O", "2i", 0.3214, 0.1093, 0.8932], ["O", "2i", 0.4118, 0.4413, 0.849], ["O", "2i", 0.4612, 0.2531, 0.5921]], "relaxed_in": "r²SCAN", "starting_structure": "a guess, made by putting other elements into another crystal's structure, and relaxing or resizing it with learned potentials"}, "values": {"band_gap_eV": 5.07, "gap_type": "indirect", "valence_top_at": "zone-boundary point k = (0, 0.5, 0.5)", "conduction_bottom_at": "Γ", "least_direct_gap_eV": 5.21, "least_direct_gap_at": "Γ", "band_gap_with_spin_orbit_eV": 5.02}, "ground_state": {"method": "r²SCAN", "program": "dft", "energy_above_hull_meV_per_atom": 0, "band_gap_eV": 3.67, "magnetic_order": "none"}, "notes_on_the_results": {"notes": ["The gap with spin–orbit coupling is HSE06's, less the 0.05 eV that the coupling takes from the gap in r²SCAN on this structure."], "on_the_method": {"known_error": "In our tests on crystals other than halides to which it gave 4 to 6 eV, HSE06 missed 14 measured band gaps by 0.4 eV on average, nearly always too narrow, and 28 edges of absorption by as much, either way."}}, "run_times": {"this_property": ["HSE06 single point with band energies (28 atoms, 18 k-points, bands at 6 k-points): 37 s on 16 vCPUs (AMD EPYC).", "r²SCAN+SOC single point with band energies (28 atoms, 30 k-points, with a search for the band edges over many further k-points): 36 s on 16 vCPUs (AMD EPYC).", "Together these used 19 vCPU-minutes.", "Of these, the runs added for a study of the band edges with spin–orbit coupling (methods run: r²SCAN+SOC) used 9.6 vCPU-minutes.", "A calculation may also rest on runs that weren't added for it."]}}